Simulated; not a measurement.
{"property": "nucleation of a metal on a surface: a small cluster, flat against heaped", "metal": "Pt", "atoms": 2, "substrate": "Cu(100)", "series": ["Pt clusters on Cu(100), by the number of atoms", "Clusters of 2 atoms on Cu(100), by the metal", "Clusters of 2 Pt atoms, by the substrate"], "slab": "The slab was cut from the bulk crystal, and its lowest 32 atoms are held. Its cell has 80 atoms.", "method": "Plane-wave PAW DFT, with a dipole correction, a 3×3 k-mesh and 0.15 eV of Gaussian smearing, from which the energies are extrapolated to none. r²SCAN+rVV10 (cutoff 570 eV) chose the structures. RPBE (420 eV) and PBEsol (420 eV) relaxed those again wherever they give a value, with no wider search. Each of these has its own lattice constant. In the DFT code each final energy had a search for lower electronic states with collinear spins, which doesn't try every magnetic order. There is no spin–orbit, zero-point or thermal term, and no vibrations were calculated. The free atom is in each method's lowest state, which needn't be the real atom's.", "search": "The learned potentials PET-MAD-S v1.6.0 and PET-OMat-S v1.0.0 (with D3) relaxed 200 random, grown and altered starts, and any that split or came within 4.3 Å of its periodic image was dropped. r²SCAN+rVV10 at 450 eV on a 2×2 k-mesh shifted off Γ began to relax 5 of their low structures, and went on with 2, of which 2 had the full settings. A potential also chose some of the relaxations' steps, but every structure here ends on DFT's own forces (at most 0.06 eV/Å, or 0.08 in the other relaxed methods).", "definitions": "A cluster is heaped if an atom sits on top of others, or stands over 1.2 Å above one and clearly further from the slab, so an upright one counts. Any other is called flat, and can be tilted, puckered or even three-dimensional. Either may be a saddle. One under which a bond of the slab has parted counts apart, as reacted. Reactions, alloying and defects weren't searched for. But for their difference, the energies are of the lower of flat and heaped, and a positive binding is a gain.", "known_errors": "This method missed our own marks against measurements. In r²SCAN+rVV10, dimers' binding on metals had a median error of 47% (0.09 eV; always guessing the measured median gives 34%), too strong in 6 of 14, with the right sign in 10 of 11 changes over 0.1 eV. Lone atoms' binding, nearly all on metals, had a median error of 26% (0.53 eV; always guessing the measured median gives 15%), too strong in 21 of 26, with the right sign in 48 of 62 changes over 0.1 eV. Whether the flat cluster of six is the lower gave the observed wetting in 50 of 59 pairs, and wrongly said 'wets' in 9 and 'does not wet' in 0, while guessing that metals alone are wetted gets 50. No nitride, silica or passivated face was among these. A search of twice the effort from another seed, on 25 random pairs of this sort, ended over 0.1 eV lower for 8 of 129 structures and as much higher for 1 (by at most 1.2 eV, or 11% of that one's binding against free atoms). It found 6 forms that the first hadn't, and missed 3. With a denser mesh (and a metal one layer thicker) or a wider sheet, the binding per atom of 12 clusters of four against free atoms moved by at most 0.09 eV (2%). Heaped less flat moved by at most 0.11 eV (10% of its mean size), but for one case whose new search missed the lowest heap, by 2.0 eV.", "doubts": ["Some of these results are doubtful; see the notes after them."], "energies_eV": {"heaped less flat, for the whole cluster (positive if flat is lower)": {"r²SCAN+rVV10": 2.92, "RPBE": 2.21, "PBEsol": 2.85}, "binding per atom, against lone adatoms": {"r²SCAN+rVV10": 0.11, "RPBE": 0.06, "PBEsol": 0.15}, "binding of the last atom, against a lone adatom": {"r²SCAN+rVV10": 0.23, "RPBE": 0.13, "PBEsol": 0.3}, "energy per atom over the bulk metal": {"r²SCAN+rVV10": 0.59, "RPBE": 0.38, "PBEsol": 0.68}, "binding per atom, against free atoms": {"r²SCAN+rVV10": 5.52, "RPBE": 4.45, "PBEsol": 5.74}}, "agreement_on_the_sign": {"heaped less flat, for the whole cluster (positive if flat is lower)": "all 3 methods agree", "binding per atom, against lone adatoms": "all 3 methods agree"}, "structures_in_r²SCAN+rVV10": {"surface_cell_ang": [[10.07, 0.0], [0.0, 10.07]], "flat": {"shape": "a line", "raised_atoms": 0, "distances_between_neighbours_ang": [2.61], "each_atom's_nearest_in_the_slab_ang": ["Cu 2.45, Cu 2.45, Cu 2.50, Cu 2.50", "Cu 2.45, Cu 2.45, Cu 2.50, Cu 2.50"], "heights_over_the_clean_slab's_highest_atom_but_H_ang": [1.68, 1.68], "largest_move_of_a_slab_atom_but_H_ang": 0.13, "bader_charge_e": -0.93, "atoms'_Hirshfeld_moments_muB": [0.0, 0.0], "moment_of_the_cell_muB": 0.0, "work_function_eV": 4.84, "binding_within_the_cluster_lifted_off_and_frozen_eV": 2.99, "binding_of_that_frozen_cluster_to_the_slab_eV": 8.05, "distance_to_its_periodic_image_ang": 7.5, "atoms_from_its_middle_ang": ["Pt 0.00 1.31 0.00", "Pt 0.00 -1.31 0.00"], "nearest_slab_atoms_ang": ["Cu -1.31 2.57 -1.63", "Cu 1.31 2.57 -1.63", "Cu 1.31 -2.57 -1.63", "Cu -1.31 -2.57 -1.63", "Cu -1.37 0.00 -1.63", "Cu 1.37 0.00 -1.63", "Cu 0.00 1.26 -3.39", "Cu 0.00 -1.26 -3.39"]}, "heaped": {"shape": "a line", "raised_atoms": 1, "distances_between_neighbours_ang": [2.35], "each_atom's_nearest_in_the_slab_ang": ["Cu 4.30", "Cu 2.43, Cu 2.43, Cu 2.43, Cu 2.43"], "heights_over_the_clean_slab's_highest_atom_but_H_ang": [3.94, 1.59], "largest_move_of_a_slab_atom_but_H_ang": 0.11, "bader_charge_e": -0.63, "atoms'_Hirshfeld_moments_muB": [0.7, 0.2], "moment_of_the_cell_muB": 1.1, "work_function_eV": 5.11, "binding_within_the_cluster_lifted_off_and_frozen_eV": 3.67, "binding_of_that_frozen_cluster_to_the_slab_eV": 4.45, "distance_to_its_periodic_image_ang": 10.1, "atoms_from_its_middle_ang": ["Pt 0.02 0.00 1.17", "Pt -0.02 0.00 -1.17"], "nearest_slab_atoms_ang": ["Cu -1.34 -1.33 -2.71", "Cu 1.31 -1.33 -2.71", "Cu -1.34 1.32 -2.71", "Cu 1.31 1.32 -2.71", "Cu -0.02 0.00 -4.43"]}}, "lone_adatom": {"binding_against_the_free_atom_eV": {"r²SCAN+rVV10": 5.41, "RPBE": 4.39, "PBEsol": 5.59}, "in_r²SCAN+rVV10": {"each_atom's_nearest_in_the_slab_ang": ["Cu 2.44, Cu 2.44, Cu 2.44, Cu 2.44"], "heights_over_the_clean_slab's_highest_atom_but_H_ang": [1.64], "largest_move_of_a_slab_atom_but_H_ang": 0.09, "bader_charge_e": -0.56, "atoms'_Hirshfeld_moments_muB": [0.0], "moment_of_the_cell_muB": 0.0, "work_function_eV": 4.65}}, "free_atom's_unpaired_electrons": {"r²SCAN+rVV10": 2.0, "RPBE": 2.0, "PBEsol": 2.0}, "bulk_metal_cohesive_energy_eV": {"r²SCAN+rVV10": 6.11, "RPBE": 4.83, "PBEsol": 6.41}, "clean_slab_in_r²SCAN+rVV10": {"work_function_eV": 4.6}, "notes_on_the_results": {"doubts": ["The program questioned the state or energy of the free atom in PBEsol (fractionally_occupied_shell)."]}, "run_times": ["search for a cluster's structures on the learned potential PET-MAD-S v1.6.0, 2 runs (81 to 82 atoms): 120 to 216 s each on 8 vCPUs (Intel Xeon).", "search for a cluster's structures on the learned potential PET-OMat-S v1.0.0, 2 runs (81 to 82 atoms): 72 to 161 s each on 8 vCPUs (Intel Xeon).", "r²SCAN+rVV10 points of a first look at a cluster (first steps chosen on PET-MAD-S v1.6.0, corrected to them), in the DFT code, 4 runs (81 to 82 atoms): 91 to 280 s each on 8 vCPUs (AMD EPYC, AMD EPYC 9755).", "r²SCAN+rVV10 points of a first look at a cluster (first steps chosen on PET-OMat-S v1.0.0, corrected to them), in the DFT code, 3 runs (81 to 82 atoms): 111 to 147 s each on 8 vCPUs (AMD EPYC, Intel Xeon).", "r²SCAN+rVV10 points that relax a cluster, with the search for lower states (first steps chosen on PET-MAD-S v1.6.0, corrected to them), in the DFT code, 3 runs (81 to 82 atoms): 897 to 5,448 s each on 16 vCPUs (AMD EPYC, Intel Xeon, Intel Xeon 6975P-C).", "RPBE points that relax a cluster, with the search for lower states (first steps chosen on PET-MAD-S v1.6.0, corrected to them), in the DFT code, 3 runs (81 to 82 atoms): 371 to 660 s each on 16 vCPUs (AMD EPYC, Intel Xeon).", "PBEsol points that relax a cluster, with the search for lower states (first steps chosen on PET-MAD-S v1.6.0, corrected to them), in the DFT code, 3 runs (81 to 82 atoms): 386 to 566 s each on 16 vCPUs (AMD EPYC 9755, Intel Xeon, Intel Xeon 6975P-C).", "r²SCAN+rVV10 single points of a cluster lifted off its slab, with the search for lower states, in the DFT code, 2 runs (2 atoms): 117 to 144 s each on 8 vCPUs (AMD EPYC 9755, Intel Xeon).", "r²SCAN+rVV10 relaxation of a bulk metal in the DFT code, 2 runs (1 atoms): 8 to 10 s each on 8 vCPUs (AMD EPYC).", "r²SCAN+rVV10 relaxation of a clean slab (80 atoms): 418 s on 16 vCPUs (AMD EPYC).", "test of whether clusters break a slab's bonds, on the learned potential PET-MAD-S v1.6.0 (84 atoms): 139 s on 4 vCPUs (AMD EPYC).", "test of whether clusters break a slab's bonds, on the learned potential PET-OMat-S v1.0.0 (84 atoms): 72 s on 4 vCPUs (AMD EPYC).", "RPBE relaxation of a bulk metal in the DFT code, 2 runs (1 atoms): 6 to 8 s each on 8 vCPUs (AMD EPYC).", "RPBE relaxation of a clean slab, 2 runs (80 atoms): 22 to 231 s each on 16 vCPUs (AMD EPYC).", "PBEsol relaxation of a bulk metal in the DFT code, 2 runs (1 atoms): 7 s each on 8 vCPUs (AMD EPYC).", "PBEsol relaxation of a clean slab, 2 runs (80 atoms): 21 to 212 s each on 16 vCPUs (AMD EPYC).", "r²SCAN+rVV10 single point of a clean slab, with the search for lower states, in the DFT code (80 atoms): 932 s on 16 vCPUs (AMD EPYC).", "r²SCAN+rVV10 states of a free atom in the DFT code (1 atoms): 323 s on 8 vCPUs (AMD EPYC).", "RPBE single point of a clean slab, with the search for lower states, in the DFT code (80 atoms): 235 s on 16 vCPUs (AMD EPYC).", "RPBE states of a free atom in the DFT code (1 atoms): 24 s on 8 vCPUs (AMD EPYC).", "PBEsol single point of a clean slab, with the search for lower states, in the DFT code (80 atoms): 212 s on 16 vCPUs (AMD EPYC).", "PBEsol states of a free atom in the DFT code (1 atoms): 16 s on 8 vCPUs (AMD EPYC)."]}